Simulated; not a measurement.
{"formula": "Ba20Ga5Rh7O44", "space_group": "Pm", "property": "Bader charges", "method": {"name": "r²SCAN, with Bader's analysis of the density", "program": "our DFT code", "known_error": "In our tests on over 100 crystals, our DFT code's and VASP's mean charges of an element differed by 0.01 e in the median, and by about 0.3 e at most, in perchlorates, where our DFT code's match a calculation with all the electrons."}, "notes": ["Sites are numbered by element in the order of the structure's list, and are given only where an element's atoms differ by 0.05 e or more.", "A Bader charge is not an oxidation state: in a salt it's usually smaller, and in an alloy it also counts how the atoms share the space.", "Our own script averages the atoms' charges, and gives any maximum of the density on a bond between two like atoms of a non-metal or metalloid to those atoms.", "Electrons between the atoms, as in an electride, count as an atom's unless the density has a maximum there.", "The remaining notes are on the crystal's structure and ground state.", "Without a U, r²SCAN can turn an insulating oxide or halide with moments into a metal.", "r²SCAN can give a metal moments that are too large, or that the real one lacks, and can choose the wrong order."], "caution": "The crystal's structure or ground state is in some doubt; see the notes after the results.", "structure": {"cell": {"a": 11.114, "b": 5.8, "c": 18.885, "beta": 90.12}, "sites": [["Ba", "1a", 0, 0, 0], ["Ba", "1a", 0.072, 0, 0.269], ["Ba", "1a", 0.1552, 0, 0.8023], ["Ba", "1a", 0.2379, 0, 0.4661], ["Ba", "1a", 0.3558, 0, 0.9663], ["Ba", "1a", 0.4443, 0, 0.3036], ["Ba", "1a", 0.5219, 0, 0.7612], ["Ba", "1a", 0.6006, 0, 0.4997], ["Ba", "1a", 0.6761, 0, 0.0804], ["Ba", "1a", 0.9224, 0, 0.5814], ["Ba", "1b", 0.0164, 0.5, 0.3981], ["Ba", "1b", 0.0993, 0.5, 0.6591], ["Ba", "1b", 0.1772, 0.5, 0.0764], ["Ba", "1b", 0.4232, 0.5, 0.5787], ["Ba", "1b", 0.4985, 0.5, 0.1587], ["Ba", "1b", 0.5777, 0.5, 0.8978], ["Ba", "1b", 0.6587, 0.5, 0.3585], ["Ba", "1b", 0.7442, 0.5, 0.693], ["Ba", "1b", 0.8555, 0.5, 0.1953], ["Ba", "1b", 0.9446, 0.5, 0.8572], ["Ga", "1a", 0.2912, 0, 0.6393], ["Ga", "1a", 0.3077, 0, 0.1398], ["Ga", "1a", 0.853, 0, 0.399], ["Ga", "1b", 0.7892, 0.5, 0.5195], ["Ga", "1b", 0.8088, 0.5, 0.021], ["Rh", "1a", 0.7514, 0, 0.8931], ["Rh", "1a", 0.7535, 0, 0.2647], ["Rh", "1a", 0.8427, 0, 0.7635], ["Rh", "1b", 0.2509, 0.5, 0.2661], ["Rh", "1b", 0.2573, 0.5, 0.8966], ["Rh", "1b", 0.343, 0.5, 0.3981], ["Rh", "1b", 0.348, 0.5, 0.767], ["O", "1a", 0.0186, 0, 0.4171], ["O", "1a", 0.1436, 0, 0.5985], ["O", "1a", 0.186, 0, 0.0766], ["O", "1a", 0.4167, 0, 0.5791], ["O", "1a", 0.4556, 0, 0.0987], ["O", "1a", 0.5854, 0, 0.9204], ["O", "1a", 0.6712, 0, 0.3567], ["O", "1a", 0.7409, 0, 0.6808], ["O", "1a", 0.8557, 0, 0.1832], ["O", "1a", 0.9245, 0, 0.8592], ["O", "1b", 0.0856, 0.5, 0.2412], ["O", "1b", 0.1752, 0.5, 0.801], ["O", "1b", 0.2399, 0.5, 0.4793], ["O", "1b", 0.3599, 0.5, 0.9793], ["O", "1b", 0.4228, 0.5, 0.3017], ["O", "1b", 0.514, 0.5, 0.7403], ["O", "1b", 0.6434, 0.5, 0.5635], ["O", "1b", 0.6842, 0.5, 0.0823], ["O", "1b", 0.9139, 0.5, 0.5817], ["O", "1b", 0.9557, 0.5, 0.0626], ["O", "2c", 0.1496, 0.2671, 0.9304], ["O", "2c", 0.233, 0.2734, 0.3444], ["O", "2c", 0.296, 0.2621, 0.194], ["O", "2c", 0.3037, 0.2589, 0.6953], ["O", "2c", 0.3688, 0.2707, 0.8447], ["O", "2c", 0.4486, 0.2666, 0.4314], ["O", "2c", 0.6486, 0.234, 0.2301], ["O", "2c", 0.7309, 0.229, 0.8153], ["O", "2c", 0.795, 0.2409, 0.9654], ["O", "2c", 0.8019, 0.2443, 0.4623], ["O", "2c", 0.8619, 0.2279, 0.3138], ["O", "2c", 0.9502, 0.2333, 0.73]], "relaxed_in": "r²SCAN", "starting_structure": "a guess, made by putting other elements into another crystal's structure, and relaxing or resizing it with learned potentials"}, "values": {"mean_charges_e": {"Ba": 1.59, "Ga": 1.87, "Rh": 1.69, "O": -1.2}, "charges_of_unlike_sites_e": {"Ga1": 1.85, "Ga2": 1.86, "Ga3": 1.96, "Ga4": 1.84, "Ga5": 1.85, "Rh1": 1.62, "Rh2": 1.84, "Rh3": 1.68, "Rh4": 1.66, "Rh5": 1.67, "Rh6": 1.71, "Rh7": 1.63, "O1": -1.4, "O2": -1.39, "O3": -1.39, "O4": -1.39, "O5": -1.39, "O6": -1.12, "O7": -1.17, "O8": -1.12, "O9": -1.09, "O10": -1.1, "O11": -1.09, "O12": -1.09, "O13": -1.1, "O14": -1.13, "O15": -1.09, "O16": -1.12, "O17": -1.4, "O18": -1.4, "O19": -1.41, "O20": -1.39, "O21": -1.11, "O22": -1.08, "O23": -1.28, "O24": -1.29, "O25": -1.09, "O26": -1.08, "O27": -1.08, "O28": -1.09, "O29": -1.29, "O30": -1.41, "O31": -1.21, "O32": -1.11}, "mean_basin_volumes_Å3": {"Ba": 23.7, "Ga": 8.2, "Rh": 10.2, "O": 14.4}}, "ground_state": {"method": "r²SCAN", "program": "our DFT code", "energy_above_hull_meV_per_atom": 0, "magnetic_order": "ferromagnetic", "kind_of_order_is_decided_in_this_method": false}, "notes_on_the_results": {"notes": ["The remaining notes are on the crystal's structure and ground state.", "The magnetic order is undecided, since the lowest states are too close to rank with confidence.", "The ground state leaves out spin–orbit coupling, which is strong on Rh, and can change or remove the moments, and with them the order and any gap."]}, "run_times": {"this_property": ["Our DFT code, r²SCAN single point with Bader charges (76 atoms, 96 k-points, spin-polarised): 66 min on 16 vCPUs (AMD EPYC)."]}}